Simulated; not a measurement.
{"formula": "Rb2ZnSi3O8", "space_group": "P1", "property": "Bader charges", "method": {"name": "r²SCAN, with Bader's analysis of the density", "program": "our DFT code", "known_error": "In our tests on over 100 crystals, our DFT code's and VASP's mean charges of an element differed by 0.01 e in the median, and by about 0.3 e at most, in perchlorates, where our DFT code's match a calculation with all the electrons."}, "notes": ["Sites are numbered by element in the order of the structure's list, and are given only where an element's atoms differ by 0.05 e or more.", "A Bader charge is not an oxidation state: in a salt it's usually smaller, and in an alloy it also counts how the atoms share the space.", "Our own script averages the atoms' charges, and gives any maximum of the density on a bond between two like atoms of a non-metal or metalloid to those atoms.", "The remaining notes are on the crystal's structure and ground state.", "The gap in r²SCAN is typically 20 to 30% too narrow, by our tests."], "structure": {"cell": {"a": 5.236, "b": 6.806, "c": 6.935, "alpha": 84.19, "beta": 68.86, "gamma": 67.83}, "sites": [["Rb", "1a", 0, 0, 0], ["Rb", "1a", 0.4745, 0.5873, 0.3866], ["Zn", "1a", 0.1554, 0.1848, 0.4301], ["Si", "1a", 0.3342, 0.3879, 0.9534], ["Si", "1a", 0.656, 0.0152, 0.6074], ["Si", "1a", 0.8074, 0.5836, 0.7973], ["O", "1a", 0.3527, 0.2609, 0.1542], ["O", "1a", 0.4066, 0.9729, 0.5573], ["O", "1a", 0.4794, 0.5716, 0.9265], ["O", "1a", 0.5172, 0.2403, 0.7433], ["O", "1a", 0.7595, 0.8345, 0.7719], ["O", "1a", 0.9272, 0.0254, 0.41], ["O", "1a", 0.9662, 0.4574, 0.5817], ["O", "1a", 0.9917, 0.5063, 0.9595]], "relaxed_in": "r²SCAN", "starting_structure": "a guess, made by putting other elements into another crystal's structure, and relaxing or resizing it with learned potentials"}, "values": {"mean_charges_e": {"Rb": 0.89, "Zn": 1.36, "Si": 3.33, "O": -1.64}, "charges_of_unlike_sites_e": {"O1": -1.59, "O2": -1.57, "O3": -1.7, "O4": -1.71, "O5": -1.7, "O6": -1.57, "O7": -1.58, "O8": -1.7}, "mean_basin_volumes_Å3": {"Rb": 26.5, "Zn": 10.9, "Si": 2.8, "O": 17.3}}, "ground_state": {"method": "r²SCAN", "program": "our DFT code", "energy_above_hull_meV_per_atom": 3, "magnetic_order": "none"}, "run_times": {"this_property": ["Our DFT code, r²SCAN single point with Bader charges (14 atoms, 210 k-points): 12 s on 16 vCPUs (AMD EPYC)."]}}